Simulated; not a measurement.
{"formula": "Lu15ScO24", "space_group": "C2", "property": "effective masses", "method": {"name": "r²SCAN without spin–orbit coupling or phonons, as the bare bands' conductivity masses, averaged over each edge's carriers at 300 K", "program": "The DFT code and BoltzTraP2 26.3.1", "known_error": "We have no test on bands as narrow as its holes', whose masses depend strongly on the functional, and whose real carriers often hop as small polarons, while in our tests the electrons' masses of 12 semiconductors were 8% off HSE06's."}, "notes": ["A carrier's mass is the harmonic mean over directions.", "The distance to the next band is the least at one k-point, among the states within 0.1 eV of the edge.", "r²SCAN puts lutetium's filled 4f level too high, so it may form the valence top here or mix into it, where a real crystal's doesn't.", "The remaining notes are on the crystal's structure and ground state.", "The gap in r²SCAN is typically 20 to 30% too narrow, by our tests."], "structure": {"cell": {"a": 14.585, "b": 10.322, "c": 10.327, "beta": 134.9}, "sites": [["Lu", "2a", 0, -0.0006, 0], ["Lu", "2a", 0, 0.5, 0], ["Lu", "2b", 0, 0.0658, 0.5], ["Lu", "4c", 0.0004, 0.7814, 0.7491], ["Lu", "4c", 0.0014, 0.2846, 0.75], ["Lu", "4c", 0.2157, 0.5337, 0.4672], ["Lu", "4c", 0.2178, 0.0324, 0.9685], ["Lu", "4c", 0.2488, 0.2844, 0.7155], ["Lu", "4c", 0.249, 0.7815, 0.781], ["Sc", "2b", 0, 0.5666, 0.5], ["O", "4c", 0.0938, 0.4173, 0.4893], ["O", "4c", 0.0978, 0.1533, 0.9892], ["O", "4c", 0.0979, 0.6531, 0.2063], ["O", "4c", 0.0978, 0.9123, 0.706], ["O", "4c", 0.1269, 0.6364, 0.7748], ["O", "4c", 0.1298, 0.1429, 0.4767], ["O", "4c", 0.1302, 0.4245, 0.9788], ["O", "4c", 0.1303, 0.9246, 0.2834], ["O", "4c", 0.1376, 0.6837, 0.5202], ["O", "4c", 0.1416, 0.8794, 0.0211], ["O", "4c", 0.1427, 0.1847, 0.7629], ["O", "4c", 0.1426, 0.3797, 0.2645]], "relaxed_in": "r²SCAN", "starting_structure": "a guess, made by putting other elements into another crystal's structure, and relaxing or resizing it with learned potentials"}, "values": {"electron_mass_mₑ": 0.47, "electron_masses_by_direction_mₑ": {"at 8° from c": 0.46, "across that direction": 0.47}, "electron_density_of_states_mass_mₑ": 0.46, "effective_density_of_conduction_states_at_300_K_per_cm3": 7.7e+18, "conduction_bottom_at": "Γ", "distance_to_the_next_conduction_band_eV": 0.63, "hole_mass_mₑ": 3.8, "hole_masses_by_direction_mₑ": {"at 13° from the normal to the bc plane": 3.3, "at 13° from c": 4.1, "along b": 4.2}, "hole_density_of_states_mass_mₑ": 5.0, "effective_density_of_valence_states_at_300_K_per_cm3": 2.8e+20, "valence_top_at": "Γ", "distance_to_the_next_valence_band_eV": 0.0}, "ground_state": {"method": "r²SCAN", "program": "dft", "energy_above_hull_meV_per_atom": 4, "magnetic_order": "none"}, "run_times": {"this_property": ["r²SCAN single point with band energies, 7 runs (40 atoms, 24 k-points): from 49 s (bands at 32 k-points) to 3.3 min (bands at 222 k-points) on 16 vCPUs (AMD EPYC), summing to 17 min.", "BoltzTraP2, band interpolation and Boltzmann transport (40 atoms, 15 bands, 381 irreducible k-points): 5 s on 4 vCPUs (Intel Xeon).", "Together these used 4.5 vCPU-hours."]}}